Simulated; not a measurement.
{"material": "Pm-3m SrZrO₃(110) on Fddd Ag₂SO₄(011)", "family": "junctions of semiconductors and insulators", "design": {"substrate": "Ag2SO4", "film": "SrZrO3 Pm-3m", "fit": 1}, "method": "One abrupt interface between two stoichiometric slabs in vacuum, at 0 K, with the film strained to the substrate. Indices are on the axes of each space group's standard setting. Each crystal was relaxed beforehand in r²SCAN+rVV10 in VASP. The learned potential PET-MAD ranked its faces and endings, and with D3 chose the arrangement, and but for magnetic metals and some other magnets set the film's thinning and inner displacements and each slab's far face, which DFT holds as they are. r²SCAN+rVV10 in our DFT code (PAW, 480 eV, dipole correction) relaxed up to 6 Å on each side of the interface, and the same atoms of each slab alone, for up to three pairs of endings. The values are those of the pair with the highest work of separation less the cost of its two cuts, which is the potential's less what the bare slabs gain in DFT. Band edges are those of the unstrained bulk crystals in HSE06, plus any spin–orbit shift from r²SCAN in VASP, lined up by the atoms' potentials in each slab's middle, and followed to the interface along any field there.", "check_against_measurements": {"summary": "The valence offsets were compared with published measurements on 103 pairs, whatever face was measured, and the conduction offsets on 40, many of them derived from measured gaps. They were 0.91 and 0.93 eV off (root mean square). Half of the valence offsets were within 0.38 eV, but 19 missed by over 1 eV, and the worst by 3.9 eV. Sorted afterwards, those with a face that is said to be made neutral by a partly filled plane, or with a warning of a field, did no better than predicting no change, and those with a gap of over 6 eV were about 1.2 eV off. The work and the dipole are unchecked. About a fifth of the library was added after this comparison: most of its magnets, ordered alloys and semimetals, every crystal of over 24 atoms, and those with Pr, Nd or a noble gas.", "properties": {"valence offset": {"bar": "missed, with a mean error in a change of 0.92 eV, against a bar of 0.35 and 1.76 for predicting no change", "least_change_taken_as_resolved": "0.95 eV"}, "conduction offset": {"bar": "missed, with a mean error in a change of 0.70 eV, against a bar of 0.35 and 1.42 for predicting no change", "least_change_taken_as_resolved": "0.95 eV"}}}, "known_limit": "Our DFT code often warns that a k-mesh, which is shifted off Γ, lacks the crystal's symmetry. For 107 bulk crystals with that warning, the HSE06 gaps were within 0.1 eV of VASP's. Its effect on the slabs is untested.", "warnings": ["Nothing tests how far the two crystals would react in time, or whether this interface could be grown. Other faces, endings or oxygen contents can give very different values."], "caution": "Some of these results are doubtful; see the notes after them.", "substrate": {"formula": "Ag2SO4", "space_group": "Fddd", "lattice_lengths_A": [5.774, 10.155, 12.617], "face": "(011)", "cells_in_the_ending": 1, "outer_planes_before_relaxing": "Ag₂O₂, S₂O₄ at 1.4 Å, Ag₂O₂ at 2.8 Å", "on_the_relaxed_bare_face": "each element's outermost atom lies at a depth of 0.0 Å for O, 0.4 Å for Ag and 1.2 Å for S", "hse06_gap_eV": 3.16, "r2scan_rvv10_gap_without_spin_orbit_coupling_eV": 1.77, "spin_orbit_coupling_included": true, "bare_ionisation_energy_eV": 7.05, "bare_electron_affinity_eV": 3.89}, "film": {"formula": "SrZrO3", "space_group": "Pm-3m", "lattice_lengths_A": [4.14, 4.14, 4.14], "face": "(110)", "cells_in_the_ending": 1, "outer_planes_before_relaxing": "O, SrZrO at 1.5 Å, O₂ at 2.9 Å (the cut goes through a plane of O₂, and leaves it partly filled, with O)", "on_the_relaxed_bare_face": "each element's outermost atom lies at a depth of 0.0 Å for O, 0.9 Å for Sr and 0.9 Å for Zr", "note": "The lattice lengths are the unstrained crystal's, and the bare levels the strained film's.", "hse06_gap_eV": 4.85, "r2scan_rvv10_gap_without_spin_orbit_coupling_eV": 3.9, "spin_orbit_coupling_included": true, "bare_ionisation_energy_eV": 7.16, "bare_electron_affinity_eV": 2.31}, "fit": "2 cells of SrZrO₃(110) on 1 of Ag₂SO₄(011), with [1-10] along [100], in 46.8 Å² and 140 atoms; the film is strained by −1.4% and −2.2% in the plane and +1.3% along its normal", "values": {"valence_offset_eV": 0.39, "conduction_offset_eV": 2.08, "work_of_separation_J_per_m2": 1.3, "shortest_distance_across_A": 2.27, "interface_dipole_eV": 0.51, "alignment": "staggered (type II), with the lower conduction edge in Ag₂SO₄ and the higher valence edge in SrZrO₃"}, "standard_errors": {}, "definitions": {"valence_offset_eV": "The film's valence edge less the substrate's.", "conduction_offset_eV": "The film's conduction edge less the substrate's.", "work_of_separation_J_per_m2": "The energy to part the interface into two relaxed slabs, with the film still strained.", "shortest_distance_across_A": "The shortest distance between an atom of the substrate and one of the film.", "interface_dipole_eV": "How far joining raises the film's levels against the substrate's, from where a common vacuum level puts them."}, "search": ["the learned potential PET-MAD, with D3's dispersion, relaxed 32 placings, and has a work of separation of 1.34 J/m² for this one", "Ag₂SO₄ ends, before relaxing and in one cell of its face, in Ag₂O₂, S₂O₄ at 1.4 Å, Ag₂O₂ at 2.8 Å", "SrZrO₃ ends, before relaxing and in one cell of its face, in O, SrZrO at 1.5 Å, O₂ at 2.9 Å (the cut goes through a plane of O₂, and leaves it partly filled, with O)"], "other_endings": [], "bonding": "shortest distance across 2.27 Å (O–Ag, the film's atom first); contacts within 1.17 times their covalent radii and 0.7 Å of both atoms' shortest: O–Ag 6.4 per nm² at 2.27–2.41 Å, Zr–O 4.3 per nm² at 2.35–2.40 Å, Sr–O 6.4 per nm² at 2.61–2.89 Å, Sr–Ag 2.1 per nm² at 2.96 Å", "structure": {"cell_A": [[5.774, 0.0, 0.0], [0.0, 8.098, 0.0], [0.0, 0.0, 53.76]], "symbols": "Ag Ag O O O O S S O O O O Ag Ag Ag Ag O O O O S S O O O O Ag Ag Ag Ag O O O O S S O O O O Ag Ag Ag Ag O O O O S S O O O O Ag Ag Ag Ag O O O O S S O O O O Ag Ag O Sr Zr O O O Sr Zr O O O Sr Zr O O O Sr Zr O O O Sr Zr O O O Sr Zr O O O Sr Zr O O O Sr Zr O O O Sr Zr O O O Sr Zr O O O Sr Zr O O O Sr Zr O O O Sr Zr O O O Sr Zr O O", "substrate_atoms": 70, "positions_from_the_learned_potential_A": [[1.54, 1.27, 7.72], [5.65, 5.32, 7.71], [3.51, 0.46, 7.35], [3.68, 4.51, 7.35], [1.92, 5.9, 8.3], [5.27, 1.86, 8.29], [4.42, 0.64, 8.49], [2.78, 4.69, 8.5], [5.3, 7.56, 8.64], [1.9, 3.51, 8.65], [3.56, 4.87, 9.76], [3.64, 0.82, 9.76], [5.6, 3.49, 10.02], [1.59, 7.54, 10.02], [4.36, 6.72, 11.01], [2.85, 2.67, 11.02], [0.59, 5.38, 11.31], [0.85, 1.33, 11.31], [4.93, 2.67, 12.39], [2.29, 6.72, 12.39], [1.44, 5.5, 12.52], [5.77, 1.45, 12.52], [2.29, 4.29, 12.66], [4.93, 0.24, 12.66], [0.84, 1.58, 13.74], [0.6, 5.63, 13.74], [2.89, 0.3, 13.96], [4.33, 4.35, 13.96], [1.44, 3.47, 15.05], [5.77, 7.52, 15.05], [3.49, 2.19, 15.27], [3.73, 6.24, 15.27], [2.04, 7.58, 16.34], [5.17, 3.53, 16.34], [4.33, 2.32, 16.48], [2.89, 6.37, 16.48], [5.17, 1.11, 16.62], [2.04, 5.15, 16.62], [3.73, 6.49, 17.69], [3.49, 2.44, 17.69], [5.77, 5.21, 17.91], [1.44, 1.16, 17.91], [4.33, 0.29, 19.0], [2.89, 4.34, 19.0], [0.6, 7.11, 19.22], [0.84, 3.06, 19.22], [4.93, 4.4, 20.3], [2.29, 0.35, 20.3], [1.44, 7.23, 20.43], [5.77, 3.18, 20.43], [2.29, 6.02, 20.57], [4.93, 1.97, 20.57], [0.86, 3.32, 21.65], [0.58, 7.3, 21.66], [2.99, 2.19, 21.91], [4.13, 6.16, 21.96], [1.28, 5.4, 22.99], [0.28, 1.19, 22.82], [2.63, 3.84, 23.9], [4.45, 7.82, 23.79], [2.38, 0.91, 24.01], [4.74, 5.04, 23.98], [3.98, 3.88, 24.5], [3.29, 8.08, 24.69], [4.67, 2.63, 24.13], [2.62, 6.78, 24.95], [3.76, 0.56, 25.98], [3.87, 3.98, 25.98], [0.24, 6.71, 25.25], [0.88, 2.38, 25.32], [1.25, 4.31, 46.41], [2.35, 2.28, 45.53], [5.32, 4.31, 45.52], [4.84, 2.28, 45.81], [3.43, 4.31, 44.27], [0.42, 4.3, 43.74], [5.23, 2.28, 42.4], [2.26, 4.3, 42.62], [2.13, 2.28, 42.57], [0.78, 4.3, 41.08], [3.66, 4.3, 41.08], [2.22, 2.28, 39.6], [5.11, 4.3, 39.6], [5.11, 2.28, 39.6], [3.66, 4.3, 38.12], [0.78, 4.3, 38.12], [5.11, 2.28, 36.64], [2.22, 4.3, 36.64], [2.22, 2.28, 36.64], [0.78, 4.3, 35.15], [3.66, 4.3, 35.15], [2.22, 2.28, 33.67], [5.11, 4.3, 33.67], [5.11, 2.28, 33.67], [3.66, 4.3, 32.19], [0.78, 4.3, 32.19], [5.23, 2.29, 30.8], [2.22, 4.36, 30.65], [2.14, 2.28, 30.52], [0.45, 4.57, 29.54], [3.37, 4.5, 28.97], [2.46, 2.28, 27.83], [5.26, 4.32, 27.81], [4.96, 2.29, 28.22], [1.12, 4.14, 26.76], [1.25, 0.26, 46.41], [2.35, 6.33, 45.53], [5.32, 0.26, 45.52], [4.84, 6.33, 45.81], [3.43, 0.26, 44.27], [0.42, 0.25, 43.74], [5.23, 6.33, 42.4], [2.26, 0.26, 42.62], [2.13, 6.33, 42.57], [0.78, 0.25, 41.08], [3.66, 0.25, 41.08], [2.22, 6.33, 39.6], [5.11, 0.25, 39.6], [5.11, 6.33, 39.6], [3.66, 0.25, 38.12], [0.78, 0.25, 38.12], [5.11, 6.33, 36.64], [2.22, 0.25, 36.64], [2.22, 6.33, 36.64], [0.78, 0.25, 35.15], [3.66, 0.25, 35.15], [2.22, 6.33, 33.67], [5.11, 0.25, 33.67], [5.11, 6.33, 33.67], [3.66, 0.25, 32.19], [0.78, 0.25, 32.19], [5.09, 6.33, 30.91], [2.21, 0.2, 30.65], [2.31, 6.33, 31.04], [0.44, 0.0, 29.54], [3.34, 0.06, 28.96], [2.39, 6.28, 27.48], [5.22, 0.26, 27.83], [4.96, 6.33, 27.4], [1.04, 0.47, 26.71]], "relaxed_positions_A": [[1.54, 1.27, 7.72], [5.65, 5.32, 7.71], [3.51, 0.46, 7.35], [3.68, 4.51, 7.35], [1.92, 5.9, 8.3], [5.27, 1.86, 8.29], [4.42, 0.64, 8.49], [2.78, 4.69, 8.5], [5.3, 7.56, 8.64], [1.9, 3.51, 8.65], [3.56, 4.87, 9.76], [3.64, 0.82, 9.76], [5.6, 3.49, 10.02], [1.59, 7.54, 10.02], [4.36, 6.72, 11.01], [2.85, 2.67, 11.02], [0.59, 5.38, 11.31], [0.85, 1.33, 11.31], [4.93, 2.67, 12.39], [2.29, 6.72, 12.39], [1.44, 5.5, 12.52], [5.77, 1.45, 12.52], [2.29, 4.29, 12.66], [4.93, 0.24, 12.66], [0.84, 1.58, 13.74], [0.6, 5.63, 13.74], [2.89, 0.3, 13.96], [4.33, 4.35, 13.96], [1.44, 3.47, 15.05], [5.77, 7.52, 15.05], [3.49, 2.19, 15.27], [3.73, 6.24, 15.27], [2.04, 7.58, 16.34], [5.17, 3.53, 16.34], [4.33, 2.32, 16.48], [2.89, 6.37, 16.48], [5.17, 1.11, 16.62], [2.04, 5.15, 16.62], [3.73, 6.49, 17.69], [3.49, 2.44, 17.69], [5.77, 5.21, 17.91], [1.44, 1.16, 17.91], [4.33, 0.29, 19.0], [2.89, 4.34, 19.0], [0.6, 7.11, 19.22], [0.84, 3.06, 19.22], [4.93, 4.4, 20.3], [2.29, 0.35, 20.3], [1.44, 7.23, 20.43], [5.77, 3.18, 20.43], [2.29, 6.02, 20.57], [4.93, 1.97, 20.57], [0.86, 3.32, 21.64], [0.58, 7.3, 21.65], [3.0, 2.14, 21.96], [4.11, 6.16, 21.99], [1.26, 5.4, 23.02], [0.29, 1.17, 22.85], [2.64, 3.83, 23.86], [4.43, 7.79, 23.77], [2.36, 0.89, 23.99], [4.76, 5.03, 23.97], [3.99, 3.86, 24.47], [3.27, 8.06, 24.68], [4.67, 2.62, 24.08], [2.61, 6.77, 24.97], [3.77, 0.56, 25.95], [3.88, 3.93, 25.95], [0.22, 6.69, 25.27], [0.86, 2.38, 25.34], [1.27, 4.31, 46.4], [2.38, 2.28, 45.52], [5.34, 4.31, 45.51], [4.86, 2.28, 45.8], [3.45, 4.31, 44.27], [0.44, 4.31, 43.74], [5.25, 2.28, 42.39], [2.28, 4.31, 42.61], [2.15, 2.28, 42.56], [0.8, 4.3, 41.08], [3.68, 4.3, 41.08], [2.24, 2.28, 39.59], [5.13, 4.3, 39.59], [5.13, 2.28, 39.59], [3.68, 4.3, 38.11], [0.8, 4.3, 38.11], [5.13, 2.28, 36.63], [2.24, 4.3, 36.63], [2.24, 2.28, 36.63], [0.8, 4.3, 35.14], [3.68, 4.3, 35.14], [2.24, 2.28, 33.66], [5.13, 4.3, 33.66], [5.13, 2.28, 33.66], [3.68, 4.3, 32.18], [0.8, 4.3, 32.18], [5.24, 2.29, 30.82], [2.24, 4.35, 30.65], [2.16, 2.28, 30.51], [0.48, 4.58, 29.52], [3.37, 4.46, 28.94], [2.45, 2.28, 27.84], [5.25, 4.32, 27.81], [4.98, 2.28, 28.2], [1.1, 4.16, 26.72], [1.27, 0.26, 46.4], [2.38, 6.33, 45.52], [5.34, 0.26, 45.51], [4.86, 6.33, 45.8], [3.45, 0.26, 44.27], [0.44, 0.26, 43.74], [5.25, 6.33, 42.39], [2.28, 0.26, 42.61], [2.15, 6.33, 42.56], [0.8, 0.26, 41.08], [3.68, 0.26, 41.08], [2.24, 6.33, 39.59], [5.13, 0.26, 39.59], [5.13, 6.33, 39.59], [3.68, 0.26, 38.11], [0.8, 0.26, 38.11], [5.13, 6.33, 36.63], [2.24, 0.26, 36.63], [2.24, 6.33, 36.63], [0.8, 0.26, 35.14], [3.68, 0.26, 35.14], [2.24, 6.33, 33.66], [5.13, 0.26, 33.66], [5.13, 6.33, 33.66], [3.68, 0.26, 32.18], [0.8, 0.26, 32.18], [5.11, 6.32, 30.92], [2.23, 0.21, 30.66], [2.36, 6.33, 30.99], [0.46, -0.01, 29.53], [3.34, 0.09, 28.93], [2.37, 6.29, 27.52], [5.21, 0.25, 27.85], [4.92, 6.33, 27.4], [1.02, 0.45, 26.69]], "largest_force_eV_per_A": 0.079}, "notes_on_the_results": {"warnings": ["SrZrO₃'s bare levels, and so the dipole, are those of its partly filled plane, and may be far from a real surface's. So may the line-up, where the crystals hardly bond."]}, "run_times": ["structure search with the learned potential PET-MAD and D3 (140 atoms): 538 s on 16 vCPUs (AMD EPYC).", "r²SCAN+rVV10 potentials and edges of a bulk crystal in our DFT code, 2 runs (5 to 14 atoms): 4 to 7 s each on 16 vCPUs (AMD EPYC).", "HSE06 band edges of a bulk crystal in our DFT code, 2 runs (5 to 14 atoms): 7 to 24 s each on 16 vCPUs (AMD EPYC).", "r²SCAN+rVV10 relaxation of a slab in our DFT code, 3 runs (70 to 140 atoms): 42 to 464 s each on 16 vCPUs (AMD EPYC).", "r²SCAN+rVV10 single point of a slab in our DFT code, 3 runs (70 to 140 atoms): 31 to 298 s each on 16 vCPUs (AMD EPYC, Intel Xeon)."]}